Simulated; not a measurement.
{"film": "amorphous In–Ga–Zn oxide (In:Ga:Zn = 1:3:2)", "defect": "one H in an oxygen vacancy", "series": "Single H atoms in oxygen vacancies in amorphous In–Ga–Zn oxide (In:Ga:Zn = 1:3:2), from site to site", "method": "Plane-wave PAW DFT in our DFT code, at the one k-point (¼, ¼, ¼) and at the film's own fixed lattice. r²SCAN found the structures, with the middle of a smooth cutoff at 330 eV in the searches and then at 540 eV. HSE06, DD-PBE0 and HISS are single points at those structures, at 510 eV. DD-PBE0 has 1/ε∞ = 0.294 of exact exchange, by the film's calculated ε∞, and HISS is a double range-separated hybrid. An even number of electrons was relaxed without spin, and then tested for a lower magnetic state in r²SCAN, but in the hybrids only at saddles with a narrow gap. \"HSE06, relaxed\" is no single point, but has each structure converged again in HSE06. At each charge DFT relaxed starting structures about the site, and for a full shell that stayed there a learned potential proposed more. The lowest form at the site was taken, which needn't be the lowest in the cell. Where hops were searched, it then settled, step by step, into any lower minimum that it reaches with its electrons kept, either over less than 0.2 eV or, if that minimum is no hop away, by a way no higher than its lowest hop. Values are for the settled form unless they say otherwise. Only forms with the H on metal were searched, and a hydroxyl beside trapped electrons may lie lower. Further electrons count as the defect's if a metal within 4.2 Å of the H has a good share of them, so their trap may be a new bond beside it. Some starts at −1 moved metals or an O by 1 to 3 Å to make room for one, and how fast such a form arises is unknown. The learned potential followed up only the first round of those starts, and only where that gave a new or lower form. A hop moves an O or H by over 1.5 Å to another site, or changes what an H is bonded to. It keeps any trapped electrons at every minimum and saddle on its way, and in r²SCAN has a barrier back of at least 0.15 eV. Its barrier is r²SCAN's highest saddle over the start, with no zero-point energy or correction for images. Where it has several, those within 0.1 eV of that one were tested too, and some lower ones, as where its prefactor is large. Its rate adds the waiting time over any of them that lengthens the wait by a quarter or more in some method. An untested one may still be the slowest. A rate is along that one way, and counts no time in any minimum but the start. A hop's end may fall further. A single hop may be undone, so these aren't the activation energies of diffusion. Climbing-image nudged elastic bands (NEBs) ran towards the likeliest neighbouring minima. A saddle was sought at each hump, and any that converged was relaxed down both sides, until saddles, or NEBs with no hump, joined the two ends, or a few rounds had run. The lowest hops found are given, with each sort of end in turn. Rates are from harmonic transition-state theory with quantum modes and no thermal expansion, times Skodje and Truhlar's tunnelling factor for a parabolic barrier. A prefactor is one saddle's rate divided by exp(−barrier/kT), so it includes the zero-point energy, which the barrier leaves out. Every method's rate has r²SCAN's prefactor, in which any other mode within 15 cm⁻¹ of zero counts as 15. The modes are the whole cell's, at the lower cutoff. Structures and charges are r²SCAN's. In, Ga and Zn count as bonded to O within 2.65, 2.35 and 2.5 Å, and to H within 2.45, 2.2 and 2.25. A bond to O is broken or made if it passes that by 0.15 Å on both sides. Coordinates are in Å from the O, the vacant site, the H or the middle of two H.", "film's_making": "The film is modelled by 8 cubic, periodic and stoichiometric cells of 168 atoms, with no surface and no hydrogen of their own. A learned potential cooled each from a melt, at 10 K/ps from 1,900 to 700 K, at no pressure. r²SCAN relaxed the cells to zero pressure, though a cube keeps a shear stress of about 1 GPa, and aged them: it put a vacancy (neutral, and +2) or a proton at each O, or a hydride beside each metal atom, relaxed, undid that and relaxed again, and kept any form that was over 0.04 eV lower with no O–O or metal–metal bond. A wider search can still find lower ones. A sputtered or ALD film isn't made so, and its structure may differ.", "known_errors": "At 34 sites r²SCAN's search was repeated with twice the effort and another seed. Of their 50 lowest barriers, 37 stayed within 0.05 eV. The rest moved by a median of 24%, and three several-fold, mostly as the defect began in another form. At the full cutoff and with opposite finite differences, 12 hops' r²SCAN prefactors moved by 0.08 of a decade (root mean square; 20%), but the harmonic approximation itself wasn't tested. Converged again in cells eight times as large, in r²SCAN at the lower cutoff, 61 barriers moved by 0.10 eV (root mean square; 12% of their mean), and most where the defect rearranges the film widely. Nine more had saddles whose filled level lay over r²SCAN's conduction edge or within 0.3 eV of it, and at least four of those ionised. Even with their electrons kept at the defect, the nine fell by 25% on average (17% in HSE06 at those structures), and two by over 75%. At the same structures, 31 r²SCAN barriers differed in VASP by 0.05 eV (root mean square; 6%). Against the RPA at the same structures, 36 barriers of defects with H were on average 12% lower in r²SCAN, and 7 to 8% in HSE06 and DD-PBE0, while HISS's scattered by 12%. For 24 of bare vacancies, the root mean square difference was 5% in HSE06 and DD-PBE0, 10% in r²SCAN and 14% in HISS.", "lab_check": "We found no measured barrier or rate that is known to be this defect's, so these values are unchecked. Models of films' anneals and transistors' drift that were built on like calculations have missed their tests against measurements.", "cell": {"atoms": "In12 Ga36 Zn24 O96", "side_Å": 12.81, "film's_density_g/cm³": 5.48}, "site": "cell 2, site 85 (GaZn3), an O that was chosen at random, apart from its cell's others", "charges": [{"charge": "+1", "start": {"vacant_O_site_in_the_perfect_film": {"its_metals_(and_how_many_O_each_has)": "Ga at 1.82 Å (4 O), Zn at 1.99 Å (5 O), Zn at 2.00 Å (5 O), Zn at 2.02 Å (6 O)", "Bader_charge_e": -1.3, "electron's_potential_energy_over_the_mean_at_O_eV": 0.39}, "hydrogen_is": "H on metal", "hydrogen": [{"nearest_O_Å": 2.562, "its_metals": "Ga at 1.62 Å (3 O), Zn at 2.16 Å (5 O), Zn at 2.18 Å (4 O)", "Bader_charge_e": -0.47}]}, "search": "36 relaxations at neighbouring places, 25 NEBs and 36 saddles", "hops": [{"hop": "from H on metal to a hydroxyl", "saddles_on_the_way": 1, "H_moves_Å": [2.93], "film's_change": {"furthest_move": "Ga by 0.65 Å", "move_over_0.5_Å": "1 Ga and 1 O", "bonds_broken": "1 Ga–O", "bonds_made": "1 Ga–O"}, "saddle": {"its_unstable_mode_moves_most": "H", "hydrogen": [{"nearest_O_Å": 1.523, "its_metals": "Ga at 1.60 Å (3 O), Zn at 2.04 Å (5 O)", "Bader_charge_e": -0.08}], "atoms_within_3.5_Å_of_the_moving_H_xyz": "H 0.00 0.00 0.00; O 0.99 0.21 -1.14; Ga -1.44 0.20 0.67; Zn 1.19 -1.62 -0.33; O 2.46 -0.64 1.02; O -1.29 1.95 1.43; O -0.60 -2.41 -1.31; Zn 0.16 0.69 -2.76; O -2.82 0.04 -0.70; Zn 1.28 -0.45 2.61; In 2.86 0.84 -0.45; O 1.91 2.20 1.06; Ga 0.25 2.95 1.02; O -2.69 -0.67 1.80", "imaginary_wavenumber_cm⁻¹": 704}, "end": {"hydrogen_is": "a hydroxyl", "hydrogen": [{"nearest_O_Å": 0.966, "next_O_Å": 2.39, "between_those_O_Å": 3.21, "nearest_O's_metals": "Zn at 1.94 Å (4 O), In at 2.21 Å (6 O), Zn at 2.28 Å (5 O)", "Bader_charge_e": 0.55}], "trapped_electrons": {"of_the_highest_filled_level": "Ga with 3 O has 26% (and gains 0.91 e), Zn with 5 O has 12% (and gains 0.20 e)", "closest_of_those_metals": "Ga–Zn at 2.61 Å, against 2.87 in the perfect film"}}, "end_over_the_start_eV": {"r²SCAN": 0.23, "HSE06": 0.16, "DD-PBE0": 0.18, "HISS": 0.23, "HSE06, relaxed": 0.16}, "barrier_eV": {"r²SCAN": 1.15, "HSE06": 1.18, "DD-PBE0": 1.2, "HISS": 1.23, "HSE06, relaxed": 1.18}, "barrier's_range_across_methods": {"eV": 0.08, "percent_of_their_mean": 6}, "repeats": [{"method": "Exact exchange with RPA correlation in our DFT code, on r²SCAN's orbitals, with a screening cutoff of 200 eV and at the same k-point and structures. The program warns of so coarse a mesh, but in one InGaZnO₄ cell a 2×2×2 one moved a level and two barriers by under 0.01 eV (about 1% of a barrier).", "barrier_eV": 1.32}], "zero-point_change_eV": -0.02, "rates": {"100 °C": {"prefactor_THz": 20.0, "log10_of_the_rate_per_second": {"r²SCAN": -2.2, "HSE06": -2.7, "DD-PBE0": -3.0, "HISS": -3.3, "HSE06, relaxed": -2.7}, "range_in_decades": 1.0, "H's_rate_over_D's": 1.9}, "250 °C": {"prefactor_THz": 15.0, "log10_of_the_rate_per_second": {"r²SCAN": 2.1, "HSE06": 1.8, "DD-PBE0": 1.6, "HISS": 1.4, "HSE06, relaxed": 1.8}, "range_in_decades": 0.7, "H's_rate_over_D's": 1.6}, "400 °C": {"prefactor_THz": 14.0, "log10_of_the_rate_per_second": {"r²SCAN": 4.5, "HSE06": 4.3, "DD-PBE0": 4.1, "HISS": 4.0, "HSE06, relaxed": 4.3}, "range_in_decades": 0.6, "H's_rate_over_D's": 1.5}}}, {"hop": "from H on metal to a hydroxyl", "saddles_on_the_way": 1, "H_moves_Å": [2.58], "film's_change": {"furthest_move": "Zn by 1.04 Å", "move_over_0.5_Å": "1 Zn", "bonds_broken": "1 Zn–O"}, "saddle": {"its_unstable_mode_moves_most": "H", "hydrogen": [{"nearest_O_Å": 1.311, "next_O_Å": 2.53, "between_those_O_Å": 2.82, "nearest_O's_metals": "Zn at 1.88 Å (4 O), Ga at 1.99 Å (5 O), In at 2.15 Å (6 O)", "its_metals": "Ga at 1.69 Å (3 O), Zn at 2.18 Å (4 O)", "Bader_charge_e": 0.09}], "atoms_within_3.5_Å_of_the_moving_H_xyz": "H 0.00 0.00 0.00; O -1.21 -0.32 0.39; Ga 0.80 0.94 -1.16; Zn -0.44 -1.97 0.82; O -0.98 0.68 -2.23; O 0.56 2.59 -0.17; Ga -2.53 0.07 -1.05; Ga 0.27 2.37 1.82; O 1.67 -1.66 1.90; Zn 2.81 0.07 1.21; In -2.35 0.27 2.11; O -0.48 1.07 2.95; O -2.21 -1.72 -1.71; O 2.08 1.67 1.92; O 0.55 -3.26 -0.09; O 1.13 -1.74 -2.59; O -0.97 -1.70 2.72; Zn 2.78 -0.97 -1.67; O 2.25 1.08 -2.36; Zn -0.79 -1.25 -3.12", "imaginary_wavenumber_cm⁻¹": 1138}, "end": {"hydrogen_is": "a hydroxyl", "hydrogen": [{"nearest_O_Å": 0.969, "next_O_Å": 2.31, "between_those_O_Å": 3.19, "nearest_O's_metals": "Zn at 2.00 Å (3 O), Ga at 2.08 Å (5 O), In at 2.18 Å (6 O)", "Bader_charge_e": 0.55}], "trapped_electrons": {"of_the_highest_filled_level": "Ga with 3 O has 18% (and gains 0.67 e), Zn with 3 O has 17% (and gains 0.48 e)", "closest_of_those_metals": "Ga–Zn at 2.43 Å, against 3.18 in the perfect film"}}, "end_over_the_start_eV": {"r²SCAN": 0.62, "HSE06": 0.57, "DD-PBE0": 0.59, "HISS": 0.68, "HSE06, relaxed": 0.57}, "barrier_eV": {"r²SCAN": 1.36, "HSE06": 1.46, "DD-PBE0": 1.53, "HISS": 1.7, "HSE06, relaxed": 1.46}, "barrier's_range_across_methods": {"eV": 0.34, "percent_of_their_mean": 23}, "zero-point_change_eV": -0.07, "rates": {"100 °C": {"prefactor_THz": 180.0, "log10_of_the_rate_per_second": {"r²SCAN": -4.1, "HSE06": -5.5, "DD-PBE0": -6.5, "HISS": -8.7, "HSE06, relaxed": -5.5}, "range_in_decades": 4.6, "H's_rate_over_D's": 3.1}, "250 °C": {"prefactor_THz": 71.0, "log10_of_the_rate_per_second": {"r²SCAN": 0.8, "HSE06": -0.2, "DD-PBE0": -0.9, "HISS": -2.5, "HSE06, relaxed": -0.2}, "range_in_decades": 3.3, "H's_rate_over_D's": 2.0}, "400 °C": {"prefactor_THz": 50.0, "log10_of_the_rate_per_second": {"r²SCAN": 3.5, "HSE06": 2.8, "DD-PBE0": 2.2, "HISS": 1.0, "HSE06, relaxed": 2.7}, "range_in_decades": 2.6, "H's_rate_over_D's": 1.7}}}, {"hop": "H moves among the metals", "saddles_on_the_way": 1, "H_moves_Å": [4.05], "film's_change": {"furthest_move": "O by 1.13 Å", "move_over_0.5_Å": "3 O", "bonds_broken": "2 In–O and 1 Zn–O", "bonds_made": "1 Ga–O and 1 Zn–O"}, "saddle": {"its_unstable_mode_moves_most": "H", "hydrogen": [{"nearest_O_Å": 2.089, "its_metals": "Ga at 1.57 Å (4 O), Zn at 1.84 Å (5 O)", "Bader_charge_e": -0.38}], "atoms_within_3.5_Å_of_the_moving_H_xyz": "H 0.00 0.00 0.00; Ga 0.18 1.35 0.79; Zn -0.87 -1.14 -1.15; O 1.14 -1.58 -0.77; O 2.07 1.34 -0.27; O -1.58 1.90 0.22; O -1.04 0.42 2.27; O -2.29 -1.24 0.38; Zn 2.67 -0.62 0.22; Zn -0.38 -1.30 2.54; Ga -2.70 0.54 1.01; Zn 1.61 1.66 -2.13; O 0.44 -2.82 1.77; O 0.58 2.77 1.89; Ga -1.75 2.47 -1.57; O -0.12 2.50 -2.34"}, "end": {"hydrogen_is": "H on metal", "hydrogen": [{"nearest_O_Å": 2.471, "its_metals": "Zn at 1.63 Å (4 O), Ga at 1.82 Å (4 O)", "Bader_charge_e": -0.47}]}, "end_over_the_start_eV": {"r²SCAN": 1.17, "HSE06": 1.23, "DD-PBE0": 1.26, "HISS": 1.33, "HSE06, relaxed": 1.2}, "barrier_eV": {"r²SCAN": 1.69, "HSE06": 1.79, "DD-PBE0": 1.84, "HISS": 1.97}, "barrier's_range_across_methods": {"eV": 0.27, "percent_of_their_mean": 15}, "notes": ["At the saddle, relaxing in HSE06 led to another structure, with a move of 0.6 Å, so that has no value.", "It has no rates, as the start or the saddle has another imaginary mode, or the saddle none."]}]}], "note_on_the_runs": "A run of rough relaxations has up to four, with the time of all and the steps of the longest.", "run_times": ["rough r²SCAN relaxations of a search, in our DFT code, 9 runs (168 atoms): 322 to 684 s each on 8 vCPUs (AMD EPYC).", "rough r²SCAN bands, with their saddles and descents, in our DFT code, 25 runs (168 atoms): 78 to 3,177 s each on 8 vCPUs (AMD EPYC).", "r²SCAN saddle search and single point, in our DFT code, 3 runs (168 atoms): 253 to 283 s each on 8 vCPUs (AMD EPYC).", "single points in HSE06, DD-PBE0, HISS, with the search for lower states, in our DFT code, 6 runs (168 atoms): 39 to 55 s each on one H200.", "HSE06 saddle search and single point, in our DFT code, 3 runs (168 atoms): 34 to 47 s each on one H200.", "r²SCAN relaxation and single point, in our DFT code, 3 runs (168 atoms): 223 to 266 s each on 8 vCPUs (AMD EPYC).", "HSE06 relaxation and single point, in our DFT code (168 atoms): 34 s on one H100.", "the whole cell's rough r²SCAN force constants, by finite differences, in our DFT code, 4 runs (168 atoms): 157 to 221 s each on one H200.", "HSE06 relaxation and single point, in our DFT code, 2 runs (168 atoms): 22 to 29 s each on one H200.", "single point with r²SCAN, then the RPA, in our DFT code, 2 runs (168 atoms): 85 to 89 s each on one H200."]}